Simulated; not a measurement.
{"series": "Wet etching by F⁻ with NH₄⁺, with 3 further water molecules: Si–OSi(OH)₃, with OH or F on the centre", "what_changes": "the number of F groups on the centre", "about": "These values are gathered from the members' own records, and the series may have further members that aren't given here. A pair of members is compared in the methods that have both. The methods disagree on it if two put it in opposite orders, each by more than any stated margin, and it's otherwise too close to tell if one is within that margin. Signs are counted likewise. A percentage is null where the mean size is within the margin. Agreement between methods doesn't show that they're right.", "quantities": [{"quantity": "the free-energy barrier at 25 °C, in kJ/mol, as the largest rise from the separate reactants, their complex or an intermediate", "methods_and_checks": ["Each cluster is a free molecule, whose name gives the bond that breaks after a dash, or as atoms 1 and 2 of its SMILES, and one step's rate isn't a film's etch rate. The functionals' values are def2-TZVPD single points by PySCF 2.15.1, in SMD water unless another continuum is named, on B3LYP-D4's structures, which a learned potential proposed, and with B3LYP-D4's vibrations. Any CCSD(T) is Psi4 1.11's DLPNO, with MP2's correction to the basis limit and ωB97M-V's solvation. The separate reactants are the cluster alone, and the etchant with its waters, each at 1 mol/L but for water, which is pure. Every method's barrier is along the path whose top is the lowest found by ωB97M-V, though it may start from a minimum beside that path, and every method's highest free energy is on that same path, which needn't be the lowest by the other methods. These calculations missed their check against measurements. ωB97M-V's barriers are 13 kJ/mol (17%) off on average for molecules in water, and order 49 of 53 clearly different pairs rightly, but its differences are about as far off as the measured ones are large. Against films' etch rates it's 27 kJ/mol (30%) off for Si, Ge and their compounds, and 44 (54%) too low for metals' oxides. It orders only 24 of 35 clear pairs of films rightly, and wrongly makes nitride faster than silica in dilute HF, and Ge slower than Si in H₂O₂.", "The etchant's parts start together, and the cost of bringing them together from a dilute bath is left out."], "members": [{"member": "Si(OH)₃–OSi(OH)₃", "note": "Associative. Its zero leaves out the coming together of F⁻ and NH₄⁺ from a dilute bath, whose free energy is −6 kJ/mol by ωB97M-V at 1 mol/L, from three waters round each.", "ωB97M-V": 58.8, "PBE0-D3(BJ)": 57.4, "r²SCAN-D4": 53.1, "LC-ωPBE-D3(BJ)": 68.6, "ωB97M-V in C-PCM": 51.7}, {"member": "Si(OH)₂F–OSi(OH)₃", "note": "Associative. Its zero leaves out the coming together of F⁻ and NH₄⁺ from a dilute bath, whose free energy is −6 kJ/mol by ωB97M-V at 1 mol/L, from three waters round each.", "ωB97M-V": 62.1, "PBE0-D3(BJ)": 60.3, "r²SCAN-D4": 57.8, "LC-ωPBE-D3(BJ)": 70.9, "ωB97M-V in C-PCM": 53.1}, {"member": "Si(OH)F₂–OSi(OH)₃", "note": "Associative. Its zero leaves out the coming together of F⁻ and NH₄⁺ from a dilute bath, whose free energy is −6 kJ/mol by ωB97M-V at 1 mol/L, from three waters round each.", "ωB97M-V": 67.1, "PBE0-D3(BJ)": 65.8, "r²SCAN-D4": 53.9, "LC-ωPBE-D3(BJ)": 60.7, "ωB97M-V in C-PCM": 74.4}, {"member": "SiF₃–OSi(OH)₃", "note": "Associative. Its zero leaves out the coming together of F⁻ and NH₄⁺ from a dilute bath, whose free energy is −6 kJ/mol by ωB97M-V at 1 mol/L, from three waters round each.", "ωB97M-V": 39.2, "PBE0-D3(BJ)": 42.5, "r²SCAN-D4": 31.3, "LC-ωPBE-D3(BJ)": 36.4, "ωB97M-V in C-PCM": 44.0}], "agreement": {"margin": 4.0, "all methods": {"on_each_member's_sign": {"agree": 4, "disagree": 0}, "on_each_pair's_order": {"agree": 3, "disagree": 2, "too_close_to_tell": 1}}, "PBE0-D3(BJ) against ωB97M-V": {"on_each_member's_sign": {"agree": 4, "disagree": 0}, "on_each_pair's_order": {"agree": 5, "disagree": 0, "too_close_to_tell": 1}, "mean_difference": -0.3, "mean_absolute_difference_as_percent_of_the_mean_size": 3.4, "mean_absolute_difference_in_changes_between_members_as_percent_of_their_mean_size": 17.7}, "r²SCAN-D4 against ωB97M-V": {"on_each_member's_sign": {"agree": 4, "disagree": 0}, "on_each_pair's_order": {"agree": 3, "disagree": 0, "too_close_to_tell": 3}, "mean_difference": -7.77, "mean_absolute_difference_as_percent_of_the_mean_size": 13.7, "mean_absolute_difference_in_changes_between_members_as_percent_of_their_mean_size": 33.2}, "LC-ωPBE-D3(BJ) against ωB97M-V": {"on_each_member's_sign": {"agree": 4, "disagree": 0}, "on_each_pair's_order": {"agree": 3, "disagree": 2, "too_close_to_tell": 1}, "mean_difference": 2.35, "mean_absolute_difference_as_percent_of_the_mean_size": 12.2, "mean_absolute_difference_in_changes_between_members_as_percent_of_their_mean_size": 69.2}, "ωB97M-V in C-PCM against ωB97M-V": {"on_each_member's_sign": {"agree": 4, "disagree": 0}, "on_each_pair's_order": {"agree": 5, "disagree": 0, "too_close_to_tell": 1}, "mean_difference": -1.0, "mean_absolute_difference_as_percent_of_the_mean_size": 12.4, "mean_absolute_difference_in_changes_between_members_as_percent_of_their_mean_size": 69.9}}}, {"quantity": "the path's highest free energy above the separate reactants at 25 °C, in kJ/mol", "methods_and_checks": ["Each cluster is a free molecule, whose name gives the bond that breaks after a dash, or as atoms 1 and 2 of its SMILES, and one step's rate isn't a film's etch rate. The functionals' values are def2-TZVPD single points by PySCF 2.15.1, in SMD water unless another continuum is named, on B3LYP-D4's structures, which a learned potential proposed, and with B3LYP-D4's vibrations. Any CCSD(T) is Psi4 1.11's DLPNO, with MP2's correction to the basis limit and ωB97M-V's solvation. The separate reactants are the cluster alone, and the etchant with its waters, each at 1 mol/L but for water, which is pure. Every method's barrier is along the path whose top is the lowest found by ωB97M-V, though it may start from a minimum beside that path, and every method's highest free energy is on that same path, which needn't be the lowest by the other methods. These calculations missed their check against measurements. ωB97M-V's barriers are 13 kJ/mol (17%) off on average for molecules in water, and order 49 of 53 clearly different pairs rightly, but its differences are about as far off as the measured ones are large. Against films' etch rates it's 27 kJ/mol (30%) off for Si, Ge and their compounds, and 44 (54%) too low for metals' oxides. It orders only 24 of 35 clear pairs of films rightly, and wrongly makes nitride faster than silica in dilute HF, and Ge slower than Si in H₂O₂.", "The etchant's parts start together, and the cost of bringing them together from a dilute bath is left out."], "members": [{"member": "Si(OH)₃–OSi(OH)₃", "ωB97M-V": 58.8, "PBE0-D3(BJ)": 57.4, "r²SCAN-D4": 52.5, "LC-ωPBE-D3(BJ)": 68.6, "ωB97M-V in C-PCM": 51.7}, {"member": "Si(OH)₂F–OSi(OH)₃", "ωB97M-V": 62.1, "PBE0-D3(BJ)": 56.5, "r²SCAN-D4": 50.0, "LC-ωPBE-D3(BJ)": 70.9, "ωB97M-V in C-PCM": 51.2}, {"member": "Si(OH)F₂–OSi(OH)₃", "ωB97M-V": 51.0, "PBE0-D3(BJ)": 50.4, "r²SCAN-D4": 35.9, "LC-ωPBE-D3(BJ)": 51.9, "ωB97M-V in C-PCM": 50.6}, {"member": "SiF₃–OSi(OH)₃", "ωB97M-V": 22.4, "PBE0-D3(BJ)": 22.9, "r²SCAN-D4": 14.4, "LC-ωPBE-D3(BJ)": 29.5, "ωB97M-V in C-PCM": 17.3}], "agreement": {"margin": 4.0, "all methods": {"on_each_member's_sign": {"agree": 4, "disagree": 0}, "on_each_pair's_order": {"agree": 3, "disagree": 0, "too_close_to_tell": 3}}, "PBE0-D3(BJ) against ωB97M-V": {"on_each_member's_sign": {"agree": 4, "disagree": 0}, "on_each_pair's_order": {"agree": 5, "disagree": 0, "too_close_to_tell": 1}, "mean_difference": -1.78, "mean_absolute_difference_as_percent_of_the_mean_size": 4.2, "mean_absolute_difference_in_changes_between_members_as_percent_of_their_mean_size": 15.1}, "r²SCAN-D4 against ωB97M-V": {"on_each_member's_sign": {"agree": 4, "disagree": 0}, "on_each_pair's_order": {"agree": 5, "disagree": 0, "too_close_to_tell": 1}, "mean_difference": -10.4, "mean_absolute_difference_as_percent_of_the_mean_size": 21.4, "mean_absolute_difference_in_changes_between_members_as_percent_of_their_mean_size": 24.0}, "LC-ωPBE-D3(BJ) against ωB97M-V": {"on_each_member's_sign": {"agree": 4, "disagree": 0}, "on_each_pair's_order": {"agree": 5, "disagree": 0, "too_close_to_tell": 1}, "mean_difference": 6.65, "mean_absolute_difference_as_percent_of_the_mean_size": 13.7, "mean_absolute_difference_in_changes_between_members_as_percent_of_their_mean_size": 22.4}, "ωB97M-V in C-PCM against ωB97M-V": {"on_each_member's_sign": {"agree": 4, "disagree": 0}, "on_each_pair's_order": {"agree": 3, "disagree": 0, "too_close_to_tell": 3}, "mean_difference": -5.87, "mean_absolute_difference_as_percent_of_the_mean_size": 12.1, "mean_absolute_difference_in_changes_between_members_as_percent_of_their_mean_size": 26.4}}}]}